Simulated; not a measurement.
{"material": "Cmcm CaPtO₃(110) on R-3m Sr₃P₂O₈(01-12)", "family": "junctions of semiconductors and insulators", "design": {"substrate": "Sr3P2O8", "film": "CaPtO3", "fit": 1}, "method": "One abrupt interface between two stoichiometric slabs in vacuum, at 0 K, with the film strained to the substrate. Indices are on the axes of each space group's standard setting. Each crystal was relaxed beforehand in r²SCAN+rVV10 in VASP. The learned potential PET-MAD ranked its faces and endings, and with D3 chose the arrangement, and but for magnetic metals and some other magnets set the film's thinning and inner displacements and each slab's far face, which DFT holds as they are. r²SCAN+rVV10 in our DFT code (PAW, 480 eV, dipole correction) relaxed up to 6 Å on each side of the interface, and the same atoms of each slab alone, for up to three pairs of endings. The values are those of the pair with the highest work of separation less the cost of its two cuts, which is the potential's less what the bare slabs gain in DFT. Band edges are those of the unstrained bulk crystals in HSE06, plus any spin–orbit shift from r²SCAN in VASP, lined up by the atoms' potentials in each slab's middle, and followed to the interface along any field there.", "check_against_measurements": {"summary": "The valence offsets were compared with published measurements on 103 pairs, whatever face was measured, and the conduction offsets on 40, many of them derived from measured gaps. They were 0.91 and 0.93 eV off (root mean square). Half of the valence offsets were within 0.38 eV, but 19 missed by over 1 eV, and the worst by 3.9 eV. Sorted afterwards, those with a face that is said to be made neutral by a partly filled plane, or with a warning of a field, did no better than predicting no change, and those with a gap of over 6 eV were about 1.2 eV off. The work and the dipole are unchecked. About a fifth of the library was added after this comparison: most of its magnets, ordered alloys and semimetals, every crystal of over 24 atoms, and those with Pr, Nd or a noble gas.", "properties": {"valence offset": {"bar": "missed, with a mean error in a change of 0.92 eV, against a bar of 0.35 and 1.76 for predicting no change", "least_change_taken_as_resolved": "0.95 eV"}, "conduction offset": {"bar": "missed, with a mean error in a change of 0.70 eV, against a bar of 0.35 and 1.42 for predicting no change", "least_change_taken_as_resolved": "0.95 eV"}}}, "known_limit": "Our DFT code often warns that a k-mesh, which is shifted off Γ, lacks the crystal's symmetry. For 107 bulk crystals with that warning, the HSE06 gaps were within 0.1 eV of VASP's. Its effect on the slabs is untested.", "warnings": ["Nothing tests how far the two crystals would react in time, or whether this interface could be grown. Other faces, endings or oxygen contents can give very different values."], "caution": "Some of these results are doubtful; see the notes after them.", "substrate": {"formula": "Sr3P2O8", "space_group": "R-3m", "lattice_lengths_A": [5.363, 5.363, 19.742], "face": "(01-12)", "cells_in_the_ending": 1, "outer_planes_before_relaxing": "SrO, O at 0.4 Å, P at 1.1 Å, SrO₄ at 1.9 Å", "on_the_relaxed_bare_face": "each element's outermost atom lies at a depth of 0.0 Å for O, 0.5 Å for Sr and 1.1 Å for P", "hse06_gap_eV": 7.53, "r2scan_rvv10_gap_without_spin_orbit_coupling_eV": 6.48, "spin_orbit_coupling_included": true, "bare_ionisation_energy_eV": 7.07, "bare_electron_affinity_eV": -0.47}, "film": {"formula": "CaPtO3", "space_group": "Cmcm", "lattice_lengths_A": [3.142, 9.849, 7.357], "face": "(110)", "cells_in_the_ending": 1, "outer_planes_before_relaxing": "O₂, Ca at 0.4 Å, Pt₂O at 1.0 Å, O at 1.4 Å", "on_the_relaxed_bare_face": "each element's outermost atom lies at a depth of 0.0 Å for O, 0.4 Å for Ca and 1.1 Å for Pt", "note": "The lattice lengths are the unstrained crystal's, and the bare levels the strained film's.", "hse06_gap_eV": 3.11, "r2scan_rvv10_gap_without_spin_orbit_coupling_eV": 1.64, "spin_orbit_coupling_included": true, "bare_ionisation_energy_eV": 6.15, "bare_electron_affinity_eV": 3.04}, "fit": "1 cell of CaPtO₃(110) on 1 of Sr₃P₂O₈(01-12), with [1-10] along [2-1-10], in 39.0 Å² and 145 atoms; the film is strained by +3.8% and −1.1% in the plane and −0.7% along its normal", "values": {"valence_offset_eV": 2.9, "conduction_offset_eV": -1.52, "work_of_separation_J_per_m2": 1.69, "shortest_distance_across_A": 2.11, "interface_dipole_eV": 1.99, "alignment": "straddling (type I), with the lower conduction edge in CaPtO₃ and the higher valence edge in CaPtO₃"}, "standard_errors": {}, "definitions": {"valence_offset_eV": "The film's valence edge less the substrate's.", "conduction_offset_eV": "The film's conduction edge less the substrate's.", "work_of_separation_J_per_m2": "The energy to part the interface into two relaxed slabs, with the film still strained.", "shortest_distance_across_A": "The shortest distance between an atom of the substrate and one of the film.", "interface_dipole_eV": "How far joining raises the film's levels against the substrate's, from where a common vacuum level puts them."}, "search": ["the learned potential PET-MAD, with D3's dispersion, relaxed 30 placings of 2 pairs of endings, and has a work of separation of 1.81 J/m² for this one", "Sr₃P₂O₈ ends, before relaxing and in one cell of its face, in SrO, O at 0.4 Å, P at 1.1 Å, SrO₄ at 1.9 Å", "CaPtO₃ ends, before relaxing and in one cell of its face, in O₂, Ca at 0.4 Å, Pt₂O at 1.0 Å, O at 1.4 Å"], "other_endings": ["in the same DFT with CaPtO₃ ending in O, O at 0.8 Å, Ca at 1.1 Å, Pt₂O at 1.8 Å (the cut goes through a plane of O₂, and leaves it partly filled, with O), which ranks 0.28 J/m² behind: valence offset +1.51 eV, conduction offset −2.92 eV, dipole +0.59 eV and work of separation 1.59 J/m², with a bare ionisation energy of 6.15 eV for CaPtO₃ and Pt–O nearest across (its joined cell's furthest atom, of O, moved 2.57 Å; less sure, for states deep in a bare slab's gap, a rearranged joined cell and a rearranged bare slab)"], "bonding": "shortest distance across 2.11 Å (Pt–O, the film's atom first); contacts within 1.17 times their covalent radii and 0.7 Å of both atoms' shortest: Pt–O 2.6 per nm² at 2.11 Å, O–Sr 7.7 per nm² at 2.25–2.47 Å, Ca–O 7.7 per nm² at 2.51–2.72 Å, Ca–P 2.6 per nm² at 3.14 Å", "structure": {"cell_A": [[5.363, 0.0, 0.0], [0.0, 7.273, 0.0], [0.0, 0.0, 60.48]], "symbols": "O Sr O P O O Sr O O P O Sr O O Sr O P O O Sr O O P O Sr O O Sr O P O O Sr O O P O Sr O O Sr O P O O Sr O O P O Sr O O Sr O P O O Sr O O P O Sr O O O Ca O Pt Pt O Ca O O O O Ca O Pt Pt O Ca O O O O Ca O Pt Pt O Ca O O O O Ca O Pt Pt O Ca O O O O Ca O Pt Pt O Ca O O O O Ca O Pt Pt O Ca O O O O Ca O Pt Pt O Ca O O O O Ca O Pt Pt O Ca O O", "substrate_atoms": 65, "positions_from_the_learned_potential_A": [[2.68, 3.68, 7.8], [5.36, 3.05, 8.29], [2.69, 6.2, 8.41], [2.68, 4.77, 8.9], [3.99, 1.55, 9.74], [1.38, 1.55, 9.74], [0.0, 6.7, 9.91], [1.41, 4.54, 9.81], [3.96, 4.54, 9.81], [2.68, 1.38, 10.55], [2.68, 7.27, 11.23], [0.0, 2.97, 11.59], [2.68, 2.47, 11.66], [5.36, 5.54, 12.13], [2.68, 5.03, 12.2], [0.0, 0.75, 12.55], [0.0, 6.64, 13.22], [1.26, 3.48, 13.91], [4.11, 3.48, 13.91], [2.68, 1.34, 14.0], [4.11, 6.48, 14.1], [1.26, 6.48, 14.1], [5.36, 3.31, 14.79], [5.36, 1.93, 15.44], [2.68, 4.93, 15.73], [0.0, 4.4, 15.88], [2.68, 0.25, 16.33], [0.0, 7.0, 16.47], [2.68, 2.73, 16.77], [2.68, 1.35, 17.42], [3.94, 5.45, 18.11], [1.42, 5.45, 18.11], [0.0, 3.32, 18.21], [1.42, 1.18, 18.3], [3.94, 1.18, 18.3], [2.68, 5.29, 18.99], [2.68, 3.9, 19.64], [0.0, 6.91, 19.94], [2.68, 6.38, 20.08], [0.0, 2.23, 20.53], [2.68, 1.7, 20.68], [0.0, 4.71, 20.97], [0.0, 3.33, 21.62], [1.26, 0.16, 22.31], [4.11, 0.16, 22.31], [2.68, 5.3, 22.41], [4.11, 3.16, 22.51], [1.26, 3.16, 22.51], [0.0, 0.0, 23.19], [5.32, 5.91, 23.87], [2.73, 1.55, 24.13], [0.03, 1.12, 24.29], [2.63, 4.06, 24.71], [5.3, 3.7, 24.85], [2.49, 6.57, 25.08], [2.62, 5.2, 25.76], [3.75, 1.66, 26.66], [1.52, 1.43, 27.8], [0.13, 7.16, 26.45], [1.37, 4.96, 26.62], [3.96, 5.12, 26.5], [3.03, 1.47, 28.01], [3.61, 0.16, 28.7], [5.17, 4.65, 28.58], [3.56, 2.64, 28.92], [0.81, 6.98, 52.68], [0.81, 2.99, 52.68], [1.97, 4.99, 52.28], [3.99, 1.35, 52.01], [4.67, 3.12, 51.54], [4.67, 6.84, 51.54], [0.01, 4.98, 51.23], [1.86, 1.35, 51.3], [2.76, 6.47, 50.53], [2.76, 3.48, 50.53], [5.07, 7.09, 49.61], [5.07, 2.86, 49.61], [1.01, 4.98, 49.26], [2.57, 1.34, 48.96], [3.36, 3.16, 48.61], [3.36, 6.79, 48.61], [4.18, 4.98, 48.34], [0.53, 1.34, 47.93], [1.64, 6.47, 47.52], [1.64, 3.48, 47.51], [4.1, 7.12, 46.72], [4.1, 2.83, 46.72], [5.29, 4.98, 46.36], [1.55, 1.34, 45.87], [2.37, 3.16, 45.63], [2.37, 6.79, 45.63], [3.2, 4.98, 45.39], [4.81, 1.34, 44.9], [0.65, 6.47, 44.54], [0.65, 3.48, 44.54], [3.1, 7.12, 43.75], [3.11, 2.83, 43.74], [4.3, 4.98, 43.39], [0.55, 1.34, 42.9], [1.38, 3.16, 42.66], [1.38, 6.79, 42.66], [2.21, 4.98, 42.42], [3.82, 1.34, 41.93], [5.02, 6.47, 41.57], [5.02, 3.48, 41.57], [2.11, 7.12, 40.78], [2.11, 2.83, 40.77], [3.31, 4.98, 40.42], [4.93, 1.34, 39.93], [0.39, 3.16, 39.69], [0.39, 6.79, 39.69], [1.22, 4.98, 39.45], [2.83, 1.34, 38.96], [4.03, 6.47, 38.6], [4.03, 3.48, 38.6], [1.12, 7.12, 37.8], [1.12, 2.83, 37.8], [2.32, 4.98, 37.45], [3.94, 1.34, 36.96], [4.76, 3.16, 36.72], [4.76, 6.79, 36.72], [0.22, 4.98, 36.48], [1.84, 1.34, 35.99], [3.04, 6.47, 35.63], [3.04, 3.48, 35.63], [0.12, 7.13, 34.83], [0.14, 2.81, 34.85], [1.35, 4.96, 34.49], [2.96, 1.33, 33.97], [3.8, 3.15, 33.76], [3.79, 6.79, 33.73], [4.61, 4.97, 33.54], [0.83, 1.35, 33.0], [2.13, 6.42, 32.57], [2.12, 3.5, 32.66], [4.54, 7.13, 31.87], [4.57, 2.8, 31.92], [0.33, 4.99, 31.54], [2.04, 1.31, 31.09], [2.82, 3.12, 30.82], [2.82, 6.78, 30.72], [3.6, 4.95, 30.42], [0.1, 1.27, 29.96], [1.05, 6.42, 29.8], [1.06, 3.4, 29.98]], "relaxed_positions_A": [[2.68, 3.68, 7.8], [5.36, 3.05, 8.29], [2.69, 6.2, 8.41], [2.68, 4.77, 8.9], [3.99, 1.55, 9.74], [1.38, 1.55, 9.74], [0.0, 6.7, 9.91], [1.41, 4.54, 9.81], [3.96, 4.54, 9.81], [2.68, 1.38, 10.55], [2.68, 7.27, 11.23], [0.0, 2.97, 11.59], [2.68, 2.47, 11.66], [5.36, 5.54, 12.13], [2.68, 5.03, 12.2], [0.0, 0.75, 12.55], [0.0, 6.64, 13.22], [1.26, 3.48, 13.91], [4.11, 3.48, 13.91], [2.68, 1.34, 14.0], [4.11, 6.48, 14.1], [1.26, 6.48, 14.1], [5.36, 3.31, 14.79], [5.36, 1.93, 15.44], [2.68, 4.93, 15.73], [0.0, 4.4, 15.88], [2.68, 0.25, 16.33], [0.0, 7.0, 16.47], [2.68, 2.73, 16.77], [2.68, 1.35, 17.42], [3.94, 5.45, 18.11], [1.42, 5.45, 18.11], [0.0, 3.32, 18.21], [1.42, 1.18, 18.3], [3.94, 1.18, 18.3], [2.68, 5.29, 18.99], [2.68, 3.9, 19.64], [0.0, 6.91, 19.94], [2.68, 6.38, 20.08], [0.0, 2.23, 20.53], [2.68, 1.7, 20.68], [0.0, 4.71, 20.97], [0.0, 3.33, 21.62], [1.26, 0.16, 22.31], [4.11, 0.16, 22.31], [2.68, 5.3, 22.41], [4.11, 3.16, 22.51], [1.26, 3.16, 22.51], [0.0, -0.01, 23.19], [5.32, 5.88, 23.84], [2.73, 1.56, 24.16], [0.03, 1.09, 24.3], [2.63, 4.07, 24.7], [5.3, 3.69, 24.91], [2.5, 6.58, 25.06], [2.62, 5.21, 25.76], [3.79, 1.76, 26.59], [1.55, 1.48, 27.71], [0.11, 7.18, 26.5], [1.37, 4.99, 26.62], [3.96, 5.13, 26.49], [3.06, 1.53, 27.94], [3.64, 0.22, 28.59], [5.17, 4.68, 28.58], [3.56, 2.68, 28.88], [0.8, 6.98, 52.65], [0.8, 2.99, 52.65], [1.96, 4.99, 52.26], [3.98, 1.35, 51.99], [4.66, 3.13, 51.52], [4.66, 6.84, 51.52], [0.0, 4.98, 51.21], [1.85, 1.35, 51.28], [2.75, 6.48, 50.51], [2.75, 3.49, 50.5], [5.06, 7.09, 49.59], [5.05, 2.86, 49.59], [1.0, 4.98, 49.23], [2.56, 1.34, 48.94], [3.35, 3.16, 48.58], [3.35, 6.79, 48.59], [4.17, 4.98, 48.31], [0.51, 1.34, 47.91], [1.63, 6.47, 47.49], [1.63, 3.49, 47.49], [4.08, 7.12, 46.69], [4.08, 2.83, 46.69], [5.28, 4.98, 46.34], [1.53, 1.34, 45.85], [2.36, 3.16, 45.61], [2.36, 6.8, 45.61], [3.19, 4.98, 45.37], [4.8, 1.34, 44.88], [0.64, 6.47, 44.52], [0.64, 3.49, 44.52], [3.09, 7.12, 43.72], [3.09, 2.83, 43.72], [4.29, 4.98, 43.37], [0.54, 1.34, 42.88], [1.37, 3.16, 42.64], [1.37, 6.8, 42.64], [2.2, 4.98, 42.4], [3.81, 1.34, 41.91], [5.01, 6.47, 41.55], [5.01, 3.49, 41.55], [2.1, 7.12, 40.75], [2.1, 2.83, 40.75], [3.3, 4.98, 40.4], [4.92, 1.34, 39.9], [0.38, 3.16, 39.66], [0.38, 6.8, 39.67], [1.2, 4.98, 39.43], [2.82, 1.34, 38.94], [4.02, 6.47, 38.58], [4.02, 3.49, 38.58], [1.11, 7.12, 37.78], [1.11, 2.83, 37.78], [2.31, 4.98, 37.42], [3.92, 1.34, 36.93], [4.75, 3.16, 36.69], [4.75, 6.8, 36.69], [0.21, 4.98, 36.46], [1.83, 1.34, 35.96], [3.03, 6.47, 35.61], [3.03, 3.49, 35.61], [0.11, 7.15, 34.81], [0.13, 2.81, 34.82], [1.34, 4.96, 34.48], [2.93, 1.34, 33.95], [3.79, 3.15, 33.74], [3.78, 6.8, 33.71], [4.61, 4.98, 33.52], [0.82, 1.36, 32.99], [2.12, 6.43, 32.55], [2.11, 3.52, 32.63], [4.54, 7.15, 31.85], [4.57, 2.81, 31.9], [0.33, 5.0, 31.53], [2.02, 1.32, 31.06], [2.81, 3.13, 30.8], [2.8, 6.79, 30.72], [3.59, 4.97, 30.41], [0.07, 1.3, 29.98], [1.06, 6.45, 29.76], [1.06, 3.42, 29.96]], "largest_force_eV_per_A": 0.059}, "notes_on_the_results": {"warnings": ["Alone, the slab of CaPtO₃ has states deep in its gap, as a face that isn't fully reconstructed does. Its bare levels, the dipole and the work may therefore be far from a real surface's, and so may the line-up where the crystals hardly bond.", "The joined cell has rearranged, moving an atom of O in Sr₃P₂O₈ by 1.4 Å, and another search could end elsewhere."]}, "run_times": ["structure search with the learned potential PET-MAD and D3 (145 atoms): 695 s on 16 vCPUs (AMD EPYC).", "r²SCAN+rVV10 potentials and edges of a bulk crystal in our DFT code, 2 runs (10 to 13 atoms): 5 to 6 s each on 16 vCPUs (AMD EPYC).", "HSE06 band edges of a bulk crystal in our DFT code, 2 runs (10 to 13 atoms): 6 to 11 s each on 16 vCPUs (AMD EPYC).", "r²SCAN+rVV10 relaxation of a slab in our DFT code, 5 runs (65 to 145 atoms): 92 to 812 s each on 16 vCPUs (Intel Xeon).", "r²SCAN+rVV10 single point of a slab in our DFT code, 5 runs (65 to 145 atoms): 79 to 231 s each on 16 vCPUs (Intel Xeon)."]}